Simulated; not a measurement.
{"series": "Wet etching by HF with H₃O⁺, with 3 further water molecules: Si–OSiH₃, with F or OSiH₃ on the centre", "what_changes": "the number of OSiH₃ groups on the centre", "about": "These values are gathered from the members' own records, and the series may have further members that aren't given here. A pair of members is compared in the methods that have both. The methods disagree on it if two put it in opposite orders, each by more than any stated margin, and it's otherwise too close to tell if one is within that margin. Signs are counted likewise. A percentage is null where the mean size is within the margin. Agreement between methods doesn't show that they're right.", "quantities": [{"quantity": "the free-energy barrier at 25 °C, in kJ/mol, as the largest rise from the separate reactants, their complex or an intermediate", "methods_and_checks": ["Each cluster is a free molecule, whose name gives the bond that breaks after a dash, or as atoms 1 and 2 of its SMILES, and one step's rate isn't a film's etch rate. The functionals' values are def2-TZVPD single points by PySCF 2.15.1, in SMD water unless another continuum is named, on B3LYP-D4's structures, which a learned potential proposed, and with B3LYP-D4's vibrations. Any CCSD(T) is Psi4 1.11's DLPNO, with MP2's correction to the basis limit and ωB97M-V's solvation. The separate reactants are the cluster alone, and the etchant with its waters, each at 1 mol/L but for water, which is pure. Every method's barrier is along the path whose top is the lowest found by ωB97M-V, though it may start from a minimum beside that path, and every method's highest free energy is on that same path, which needn't be the lowest by the other methods. These calculations missed their check against measurements. ωB97M-V's barriers are 13 kJ/mol (17%) off on average for molecules in water, and order 49 of 53 clearly different pairs rightly, but its differences are about as far off as the measured ones are large. Against films' etch rates it's 27 kJ/mol (30%) off for Si, Ge and their compounds, and 44 (54%) too low for metals' oxides. It orders only 24 of 35 clear pairs of films rightly, and wrongly makes nitride faster than silica in dilute HF, and Ge slower than Si in H₂O₂.", "The etchant's parts start together, and the cost of bringing them together from a dilute bath is left out."], "members": [{"member": "SiF₃–OSiH₃", "note": "Associative. Its zero leaves out the coming together of HF and H₃O⁺ from a dilute bath, whose free energy is +21 kJ/mol by ωB97M-V at 1 mol/L, from three waters round each. Its record lists a doubt.", "ωB97M-V": 42.4, "PBE0-D3(BJ)": 54.6, "r²SCAN-D4": 45.7, "LC-ωPBE-D3(BJ)": 55.2, "CCSD(T)": 46.7, "ωB97M-V in C-PCM": 54.1}, {"member": "Si(OSiH₃)F₂–OSiH₃", "note": "Associative. Its zero leaves out the coming together of HF and H₃O⁺ from a dilute bath, whose free energy is +21 kJ/mol by ωB97M-V at 1 mol/L, from three waters round each.", "ωB97M-V": 47.5, "PBE0-D3(BJ)": 55.6, "r²SCAN-D4": 50.1, "LC-ωPBE-D3(BJ)": 53.2, "CCSD(T)": 59.3, "ωB97M-V in C-PCM": 70.6}, {"member": "Si(OSiH₃)₂F–OSiH₃", "note": "Associative. Its zero leaves out the coming together of HF and H₃O⁺ from a dilute bath, whose free energy is +21 kJ/mol by ωB97M-V at 1 mol/L, from three waters round each.", "ωB97M-V": 63.3, "PBE0-D3(BJ)": 71.8, "r²SCAN-D4": 65.7, "LC-ωPBE-D3(BJ)": 68.9, "CCSD(T)": 76.2, "ωB97M-V in C-PCM": 82.1}, {"member": "Si(OSiH₃)₃–OSiH₃", "note": "Associative. Its zero leaves out the coming together of HF and H₃O⁺ from a dilute bath, whose free energy is +21 kJ/mol by ωB97M-V at 1 mol/L, from three waters round each.", "ωB97M-V": 74.0, "PBE0-D3(BJ)": 82.4, "r²SCAN-D4": 73.2, "LC-ωPBE-D3(BJ)": 78.0, "ωB97M-V in C-PCM": 94.3}], "agreement": {"margin": 4.0, "all methods": {"on_each_member's_sign": {"agree": 4, "disagree": 0}, "on_each_pair's_order": {"agree": 5, "disagree": 0, "too_close_to_tell": 1}}, "PBE0-D3(BJ) against ωB97M-V": {"on_each_member's_sign": {"agree": 4, "disagree": 0}, "on_each_pair's_order": {"agree": 5, "disagree": 0, "too_close_to_tell": 1}, "mean_difference": 9.3, "mean_absolute_difference_as_percent_of_the_mean_size": 16.4, "mean_absolute_difference_in_changes_between_members_as_percent_of_their_mean_size": 11.2}, "r²SCAN-D4 against ωB97M-V": {"on_each_member's_sign": {"agree": 4, "disagree": 0}, "on_each_pair's_order": {"agree": 6, "disagree": 0}, "mean_difference": 1.88, "mean_absolute_difference_as_percent_of_the_mean_size": 4.0, "mean_absolute_difference_in_changes_between_members_as_percent_of_their_mean_size": 11.3}, "LC-ωPBE-D3(BJ) against ωB97M-V": {"on_each_member's_sign": {"agree": 4, "disagree": 0}, "on_each_pair's_order": {"agree": 5, "disagree": 0, "too_close_to_tell": 1}, "mean_difference": 7.03, "mean_absolute_difference_as_percent_of_the_mean_size": 12.4, "mean_absolute_difference_in_changes_between_members_as_percent_of_their_mean_size": 24.0}, "ωB97M-V in C-PCM against ωB97M-V": {"on_each_member's_sign": {"agree": 4, "disagree": 0}, "on_each_pair's_order": {"agree": 6, "disagree": 0}, "mean_difference": 18.5, "mean_absolute_difference_as_percent_of_the_mean_size": 32.5, "mean_absolute_difference_in_changes_between_members_as_percent_of_their_mean_size": 32.3}, "CCSD(T) against ωB97M-V": {"on_each_member's_sign": {"agree": 3, "disagree": 0}, "on_each_pair's_order": {"agree": 3, "disagree": 0}, "mean_difference": 9.67, "mean_absolute_difference_as_percent_of_the_mean_size": 18.9, "mean_absolute_difference_in_changes_between_members_as_percent_of_their_mean_size": 41.1}}}, {"quantity": "the path's highest free energy above the separate reactants at 25 °C, in kJ/mol", "methods_and_checks": ["Each cluster is a free molecule, whose name gives the bond that breaks after a dash, or as atoms 1 and 2 of its SMILES, and one step's rate isn't a film's etch rate. The functionals' values are def2-TZVPD single points by PySCF 2.15.1, in SMD water unless another continuum is named, on B3LYP-D4's structures, which a learned potential proposed, and with B3LYP-D4's vibrations. Any CCSD(T) is Psi4 1.11's DLPNO, with MP2's correction to the basis limit and ωB97M-V's solvation. The separate reactants are the cluster alone, and the etchant with its waters, each at 1 mol/L but for water, which is pure. Every method's barrier is along the path whose top is the lowest found by ωB97M-V, though it may start from a minimum beside that path, and every method's highest free energy is on that same path, which needn't be the lowest by the other methods. These calculations missed their check against measurements. ωB97M-V's barriers are 13 kJ/mol (17%) off on average for molecules in water, and order 49 of 53 clearly different pairs rightly, but its differences are about as far off as the measured ones are large. Against films' etch rates it's 27 kJ/mol (30%) off for Si, Ge and their compounds, and 44 (54%) too low for metals' oxides. It orders only 24 of 35 clear pairs of films rightly, and wrongly makes nitride faster than silica in dilute HF, and Ge slower than Si in H₂O₂.", "The etchant's parts start together, and the cost of bringing them together from a dilute bath is left out."], "members": [{"member": "SiF₃–OSiH₃", "ωB97M-V": 42.4, "PBE0-D3(BJ)": 54.6, "r²SCAN-D4": 45.7, "LC-ωPBE-D3(BJ)": 55.2, "CCSD(T)": 46.7, "ωB97M-V in C-PCM": 54.1}, {"member": "Si(OSiH₃)F₂–OSiH₃", "ωB97M-V": 47.5, "PBE0-D3(BJ)": 55.6, "r²SCAN-D4": 50.1, "LC-ωPBE-D3(BJ)": 53.2, "CCSD(T)": 59.3, "ωB97M-V in C-PCM": 70.6}, {"member": "Si(OSiH₃)₂F–OSiH₃", "ωB97M-V": 63.3, "PBE0-D3(BJ)": 71.8, "r²SCAN-D4": 65.7, "LC-ωPBE-D3(BJ)": 68.9, "CCSD(T)": 76.2, "ωB97M-V in C-PCM": 82.1}, {"member": "Si(OSiH₃)₃–OSiH₃", "ωB97M-V": 74.0, "PBE0-D3(BJ)": 82.4, "r²SCAN-D4": 73.2, "LC-ωPBE-D3(BJ)": 78.0, "ωB97M-V in C-PCM": 94.3}], "agreement": {"margin": 4.0, "all methods": {"on_each_member's_sign": {"agree": 4, "disagree": 0}, "on_each_pair's_order": {"agree": 5, "disagree": 0, "too_close_to_tell": 1}}, "PBE0-D3(BJ) against ωB97M-V": {"on_each_member's_sign": {"agree": 4, "disagree": 0}, "on_each_pair's_order": {"agree": 5, "disagree": 0, "too_close_to_tell": 1}, "mean_difference": 9.3, "mean_absolute_difference_as_percent_of_the_mean_size": 16.4, "mean_absolute_difference_in_changes_between_members_as_percent_of_their_mean_size": 11.2}, "r²SCAN-D4 against ωB97M-V": {"on_each_member's_sign": {"agree": 4, "disagree": 0}, "on_each_pair's_order": {"agree": 6, "disagree": 0}, "mean_difference": 1.88, "mean_absolute_difference_as_percent_of_the_mean_size": 4.0, "mean_absolute_difference_in_changes_between_members_as_percent_of_their_mean_size": 11.3}, "LC-ωPBE-D3(BJ) against ωB97M-V": {"on_each_member's_sign": {"agree": 4, "disagree": 0}, "on_each_pair's_order": {"agree": 5, "disagree": 0, "too_close_to_tell": 1}, "mean_difference": 7.03, "mean_absolute_difference_as_percent_of_the_mean_size": 12.4, "mean_absolute_difference_in_changes_between_members_as_percent_of_their_mean_size": 24.0}, "ωB97M-V in C-PCM against ωB97M-V": {"on_each_member's_sign": {"agree": 4, "disagree": 0}, "on_each_pair's_order": {"agree": 6, "disagree": 0}, "mean_difference": 18.5, "mean_absolute_difference_as_percent_of_the_mean_size": 32.5, "mean_absolute_difference_in_changes_between_members_as_percent_of_their_mean_size": 32.3}, "CCSD(T) against ωB97M-V": {"on_each_member's_sign": {"agree": 3, "disagree": 0}, "on_each_pair's_order": {"agree": 3, "disagree": 0}, "mean_difference": 9.67, "mean_absolute_difference_as_percent_of_the_mean_size": 18.9, "mean_absolute_difference_in_changes_between_members_as_percent_of_their_mean_size": 41.1}}}]}